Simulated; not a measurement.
{"formula": "V7S12", "space_group": "C2/m", "property": "altermagnetism and spin splitting", "method": {"name": "r²SCAN+rVV10", "program": "dft", "known_error": "Its classing of a given order agreed with a second analysis for all 137 antiferromagnets in our tests, so it is as sure as the calculated order and structure."}, "notes": ["The remaining notes are on the crystal's structure and ground state.", "Without a U, r²SCAN+rVV10 can turn an insulating sulfide or selenide with moments into a metal, as r²SCAN did GaV₄S₈ in our tests, though most such metals had no gap in HSE06 either.", "r²SCAN+rVV10 can give a metal moments that are too large, or that the real one lacks, and can choose the wrong order.", "r²SCAN's large moments on V made several metals' volumes over 5% too large in our tests."], "values": {"is_altermagnet": false, "largest_spin_moment_within_a_sphere_μB": 1.68}, "structure": {"cell": {"a": 5.541, "b": 9.579, "c": 12.07, "beta": 98.89}, "sites": [["V", "2a", 0, 0, 0], ["V", "4i", 0.0817, 0, 0.2514], ["V", "8j", 0.0864, 0.3325, 0.2507], ["S", "4i", 0.2086, 0, 0.6271], ["S", "4i", 0.2899, 0, 0.8728], ["S", "8j", 0.2087, 0.166, 0.128], ["S", "8j", 0.209, 0.3348, 0.6277]], "relaxed_in": "r²SCAN+rVV10", "starting_structure": "a guess, made by putting other elements into another crystal's structure, and relaxing or resizing it with learned potentials"}, "ground_state": {"method": "r²SCAN+rVV10", "program": "dft", "energy_above_hull_meV_per_atom": 33, "magnetic_order": "antiferromagnetic"}, "notes_on_the_results": {"notes": ["In the calculated order, spins are opposed in all of the V3–V3 pairs at 3.19 Å and in none at 3.21 Å. An element's sites are numbered as they come in the structure. The real crystal's pattern can be another.", "It isn't an altermagnet, since a translation takes one spin's atoms to the other's, which makes the two spins' bands the same at every k-point. None of the orders that were searched is one."]}}